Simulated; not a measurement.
{"formula": "ZrGeF6", "space_group": "P2/c", "property": "phonon spectrum", "method": {"name": "harmonic phonons by finite displacements in r²SCAN+rVV10", "program": "The DFT code for the forces and phonopy 4.13 for the interpolation, with our own scripts for the force constants and sums", "known_error": "In our tests of r²SCAN on insulators without moments, the highest optical frequency at Γ, without any longitudinal shift, was typically 1.3% from the measured one (91 crystals) and the entropy at 298 K 1.2% (62), with nine in ten within about 6 and 4%, but one soft polar mode was 30% too low."}, "notes": ["The force constants are from frozen waves at 8 distinct wavevectors, on a superlattice that is at least 10 Å across.", "The LO–TO splitting is from Born charges and ε∞ found by perturbation theory with r²SCAN.", "The optical frequencies at Γ are without the shift of the longitudinal modes.", "The sums over the modes are given whether or not the crystal survives to each temperature, and leave out anharmonicity and thermal expansion.", "An instability between the calculated wavevectors could be missed, as could a weak one to a uniform strain.", "The Debye temperature is that of a Debye spectrum with the same mean frequency, and can lie far from the usual one, which rests on the sound waves.", "The dispersion's lines are in the reciprocal axes of the conventional cell, and run from Γ up to the wave that doubles the primitive cell. A point with * is interpolated, which is least sure for the lowest branches, and can make a real mode imaginary. At ζ = 0 the longitudinal modes have their shift for that direction.", "Wavevectors q are in the reciprocal axes of the conventional cell.", "The remaining notes are on the crystal's structure and ground state.", "The gap of a halide in r²SCAN+rVV10 is typically 25 to 35% too narrow, by our tests."], "caution": "Some of these results are doubtful; see the notes after them.", "values": {"has_imaginary_modes": null, "highest_frequency_cm-1": 615, "optical_frequencies_at_gamma_cm-1": [52, 54, 89, 94, 118, 129, 132, 141, 153, 163, 173, 183, 191, 194, 198, 206, 220, 229, 236, 237, 259, 261, 265, 266, 295, 305, 305, 305, 322, 329, 350, 351, 356, 390, 394, 405, 411, 432, 433, 434, 466, 472, 492, 568, 571], "highest_longitudinal_frequency_at_gamma_cm-1": 615, "frequencies_at_zone_boundary_cm-1": {"q = (0, 1/2, 0)": [19, 39, 49, 59, 86, 93, 108, 114, 134, 138, 142, 160, 163, 169, 184, 190, 195, 206, 218, 224, 225, 226, 234, 255, 258, 264, 272, 290, 302, 307, 308, 316, 322, 343, 354, 370, 388, 409, 410, 420, 421, 423, 427, 476, 486, 561, 588, 598], "q = (1/2, 1/2, 0)": [47, 70, 76, 84, 88, 92, 114, 124, 139, 142, 143, 160, 167, 177, 179, 182, 186, 187, 199, 202, 223, 241, 246, 254, 260, 266, 282, 284, 290, 305, 320, 331, 343, 346, 347, 369, 379, 393, 413, 423, 446, 457, 461, 486, 493, 537, 540, 565], "q = (1/2, 0, 0)": [50, 52, 84, 87, 101, 110, 116, 124, 132, 132, 140, 161, 172, 172, 181, 187, 191, 192, 192, 203, 223, 226, 237, 251, 261, 265, 294, 295, 298, 300, 311, 330, 339, 340, 357, 380, 386, 412, 412, 418, 425, 427, 459, 468, 524, 562, 571, 594], "q = (1/2, 0, 1/2)": [51, 51, 79, 79, 80, 80, 110, 110, 145, 145, 158, 158, 164, 164, 180, 180, 196, 196, 208, 208, 226, 226, 237, 237, 258, 258, 290, 290, 303, 303, 320, 320, 348, 348, 375, 375, 394, 394, 407, 407, 429, 429, 472, 472, 526, 526, 581, 581], "q = (0, 1/2, 1/2)": [52, 52, 89, 89, 108, 108, 120, 120, 140, 140, 151, 151, 168, 168, 185, 185, 198, 198, 220, 220, 225, 225, 243, 243, 271, 271, 284, 284, 291, 291, 309, 309, 329, 329, 380, 380, 405, 405, 415, 415, 433, 433, 473, 473, 492, 492, 584, 584], "q = (1/2, 1/2, 1/2)": [52, 52, 76, 76, 82, 82, 116, 116, 155, 155, 158, 158, 172, 172, 177, 177, 189, 189, 201, 201, 227, 227, 245, 245, 254, 254, 291, 291, 308, 308, 316, 316, 337, 337, 372, 372, 389, 389, 402, 402, 430, 430, 470, 470, 513, 513, 578, 578], "q = (0, 0, 1/2)": [56, 56, 86, 86, 88, 88, 101, 101, 146, 146, 158, 158, 172, 172, 190, 190, 204, 204, 219, 219, 232, 232, 250, 250, 279, 279, 286, 286, 297, 297, 308, 308, 325, 325, 373, 373, 393, 393, 414, 414, 425, 425, 464, 464, 536, 536, 579, 579]}, "dispersion_cm-1": {"(ζ, 0, 0)": {"ζ = 0": [0, 0, 0, 54, 89, 94, 108, 118, 129, 139, 141, 163, 173, 183, 186, 193, 194, 198, 206, 229, 229, 236, 237, 259, 264, 265, 266, 295, 305, 305, 309, 323, 337, 350, 351, 356, 390, 405, 411, 432, 433, 433, 466, 472, 492, 568, 571, 594], "ζ = 1/4*": [31, 43, 62, 71, 82, 100, 118, 120, 136, 138, 149, 161, 164, 175, 177, 185, 187, 201, 203, 218, 225, 243, 244, 245, 257, 265, 283, 294, 300, 304, 307, 329, 336, 345, 354, 366, 402, 403, 411, 416, 431, 432, 462, 467, 513, 567, 570, 594], "ζ = 1/2": [50, 52, 84, 87, 101, 110, 116, 124, 132, 132, 140, 161, 172, 172, 181, 187, 191, 192, 192, 203, 223, 226, 237, 251, 261, 265, 294, 295, 298, 300, 311, 330, 339, 340, 357, 380, 386, 412, 412, 418, 425, 427, 459, 468, 524, 562, 571, 594]}, "(0, ζ, 0)": {"ζ = 0": [0, 0, 0, 52, 54, 89, 94, 118, 129, 132, 147, 153, 163, 173, 183, 191, 194, 205, 206, 220, 229, 236, 238, 259, 261, 265, 273, 295, 305, 305, 316, 323, 329, 350, 351, 356, 390, 394, 405, 411, 432, 434, 446, 466, 492, 562, 571, 615], "ζ = 1/4*": [9, 36, 41, 46, 72, 91, 100, 119, 129, 135, 142, 155, 162, 178, 178, 193, 194, 206, 211, 222, 229, 231, 236, 256, 260, 265, 272, 293, 306, 306, 307, 321, 325, 347, 355, 362, 390, 398, 409, 414, 424, 431, 438, 472, 489, 562, 577, 609], "ζ = 1/2": [19, 39, 49, 59, 86, 93, 108, 114, 134, 138, 142, 160, 163, 169, 184, 190, 195, 206, 218, 224, 225, 226, 234, 255, 258, 264, 272, 290, 302, 307, 308, 316, 322, 343, 354, 370, 388, 409, 410, 420, 421, 423, 427, 476, 486, 561, 588, 598]}, "(0, 0, ζ)": {"ζ = 0": [0, 0, 0, 54, 89, 94, 118, 123, 129, 136, 141, 163, 173, 178, 183, 192, 194, 198, 206, 229, 236, 237, 259, 259, 265, 266, 291, 295, 305, 305, 317, 323, 333, 350, 351, 356, 390, 400, 411, 413, 432, 433, 466, 472, 492, 568, 571, 576], "ζ = 1/4*": [23, 38, 66, 73, 92, 96, 107, 119, 129, 138, 148, 165, 177, 178, 179, 191, 194, 203, 210, 225, 235, 238, 254, 256, 267, 274, 288, 294, 295, 299, 311, 319, 332, 334, 363, 366, 392, 400, 405, 420, 427, 430, 465, 466, 508, 560, 572, 579], "ζ = 1/2": [56, 56, 86, 86, 88, 88, 101, 101, 146, 146, 158, 158, 172, 172, 190, 190, 204, 204, 219, 219, 232, 232, 250, 250, 279, 279, 286, 286, 297, 297, 308, 308, 325, 325, 373, 373, 393, 393, 414, 414, 425, 425, 464, 464, 536, 536, 579, 579]}}, "density_of_states": {"bin_width_cm-1": 40, "percent_of_modes": [1, 6, 9, 9, 11, 10, 8, 11, 6, 6, 9, 4, 2, 2, 4, 0]}, "mean_frequency_cm-1": 272, "mean_frequency_by_element_cm-1": {"Zr": 244, "Ge": 162, "F": 295}, "debye_temperature_of_the_mean_frequency_K": 522, "widest_gap_cm-1": 0, "zero_point_energy_meV_per_atom": 50.6, "vibrational_free_energy_meV_per_atom": {"50 K": 50, "100 K": 48, "200 K": 36, "298 K": 15, "600 K": -89, "1000 K": -284}, "vibrational_entropy_J_per_K_mol_atoms": {"50 K": 2.1, "100 K": 6.8, "200 K": 16.6, "298 K": 24.4, "600 K": 40.3, "1000 K": 52.7}, "isochoric_heat_capacity_J_per_K_mol_atoms": {"50 K": 4.0, "100 K": 10.2, "200 K": 17.9, "298 K": 21.2, "600 K": 23.9, "1000 K": 24.5}, "isochoric_specific_heat_at_298_K_J_per_g_K": 0.609, "mean_on_site_force_constant_N_per_m": {"Zr": 428, "Ge": 166, "F": 118}, "rms_displacement_along_one_axis_at_298_K_Å": null, "rms_displacement_along_one_axis_at_0_K_Å": null, "rms_displacement_by_axis_at_298_K_Å": null}, "structure": {"cell": {"a": 6.422, "b": 5.195, "c": 7.114, "beta": 118.74}, "sites": [["Zr", "2e", 0, 0.0363, 0.25], ["Ge", "2f", 0.5, 0.5902, 0.25], ["F", "4g", 0.105, 0.1963, 0.0173], ["F", "4g", 0.2424, 0.3112, 0.4174], ["F", "4g", 0.3256, 0.15, 0.8053]], "relaxed_in": "r²SCAN+rVV10", "starting_structure": "a guess, made by putting other elements into another crystal's structure, and relaxing or resizing it with learned potentials"}, "ground_state": {"method": "r²SCAN+rVV10", "program": "dft", "energy_above_hull_meV_per_atom": 18, "magnetic_order": "none"}, "notes_on_the_results": {"notes": ["The zone's boundary is listed only where a wave doubles the cell. The softest mode there has 68% of its kinetic energy on F and 31% on Zr. F moves furthest.", "The spectrum has no gap wider than 6 cm⁻¹.", "A mode at Γ or on the zone's boundary is too soft, beside the calculation's noise, to be sure of its frequency or that it's real, so the displacements are unsettled and may be far off, and the sums at 50 to 200 K are less sure than the rest.", "The remaining notes are on the crystal's structure and ground state.", "An estimate puts this formula's other structure higher. It rests on a stored DFT result in the DFT code's r²SCAN, shifted by a fit to the scale of the DFT code's r²SCAN+rVV10. Only the shift depends on a structure that a learned potential relaxed."]}, "run_times": {"this_property": ["r²SCAN+rVV10 single point (16 atoms, 64 k-points): 9 s on 4 vCPUs (AMD EPYC).", "r²SCAN+rVV10 single point, 111 runs: from 6 s (16 atoms, 64 k-points) to 17 s (32 atoms, 32 k-points) on 16 vCPUs, summing to 22 min.", "r²SCAN DFPT permittivity and Born charges with their ground state (16 atoms, 48 k-points, further k-points of its own for the field's response): 12 s on 16 vCPUs (AMD EPYC).", "phonopy, phonon spectrum and thermal properties from given force constants (16 atoms): 5 s on 4 vCPUs (AMD EPYC).", "phonopy, phonon density of states from given force constants (16 atoms): 2 s on 4 vCPUs (AMD EPYC).", "phonopy, phonon dispersion from given force constants (16 atoms): 2 s on 4 vCPUs (AMD EPYC).", "Together these used 6.0 vCPU-hours."]}}